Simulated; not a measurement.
{"property": "segregation of a dopant, solute or vacancy to a planar fault", "host": "InP", "host_structure": "zinc-blende", "fault": "antiphase boundary on (1 1 0)", "guest": "Zr on a site of In, at a charge of +1", "series": ["Guests on sites of In at the antiphase boundary on (1 1 0) in zinc-blende InP"], "definition": "A segregation energy is that of the cell with the guest at a site, less that with it at the reference, 7.3 Å from the fault's middle. A negative one means that the fault binds the guest. The two elements change places across the boundary, so that as built like atoms bond, as many of each. As the clean fault relaxed, its two sides moved 0.7 Å sideways from the ideal structure's. The cell has a uniform background of opposite charge, and no free carriers. The record is for this charge alone, which needn't be the stable one.", "method": "r²SCAN, with plane waves and PAW, in a fixed periodic cell of 192 sites, in which the faults lie 17 Å apart and the guest 11.8 Å from its images. The learned potential PET-MAD, which knows no charge, relaxed 16 starts, with the guest or its neighbours pushed off each site. r²SCAN relaxed every atom, from each ideal site, shaken and without symmetry. The plane waves faded out smoothly about a cutoff of 360 eV, with Gaussian smearing of 0.01 eV, and energies are taken to zero width. The k-mesh was 2×2×1, shifted off Γ. The DFT code's search for lower electronic states ran on each final structure, and included magnetic ones. HSE06 and PBEsol repeated the main sites as single points on r²SCAN's structures, at 300 and 300 eV. The structures were scaled by 0.995 for PBEsol, which brings the pure host to that functional's own volume. There is no spin–orbit coupling, and no vibration or temperature. Neighbours are listed out to 3.12 Å, or to 1.22 times the nearest one's distance if that is more.", "known_errors": "No segregation energy has been checked against a measurement. Wider or longer cells moved ten guests' energies by 0.003 eV (3%) on average, and at most by 0.019. A search with about three times the starts, and harder shakes, changed one of 32 cases drawn at random by over 0.01 eV: an interstitial H, by 0.08. None of those guests had a lone pair.", "doubts": ["Some of these results are doubtful; see the notes after them."], "segregation_energy_on_the_site_nearest_the_fault's_middle_eV": {"r2SCAN": 0.861, "HSE06": 0.849, "PBEsol": 0.843}, "agreement": "The methods agree on the sign. They span 0.018, or 2% of their mean size.", "lowest_site_near_the_fault": {"height_ang": -3.08, "segregation_energy_eV": {"r2SCAN": -0.025, "HSE06": -0.015, "PBEsol": -0.031}}, "sites": [{"height_ang": -1.02, "segregation_energy_eV": {"r2SCAN": 0.861, "HSE06": 0.849, "PBEsol": 0.843}, "r2SCAN": {"without_the_guest": {"neighbours_ang": "1 P at 2.552, 2 P at 2.594, 1 In at 2.752", "bader_charge_e": 0.67}, "neighbours_ang": "1 P at 2.491, 2 P at 2.558, 1 In at 2.953", "move_off_the_site_ang": 0.34, "bader_charge_e": 1.67, "gap_on_a_mesh_that_misses_the_band_edges_eV": 0.61}}, {"height_ang": -3.08, "segregation_energy_eV": {"r2SCAN": -0.025, "HSE06": -0.015, "PBEsol": -0.031}, "r2SCAN": {"without_the_guest": {"neighbours_ang": "2 P at 2.554, 1 P at 2.573, 1 P at 2.616", "bader_charge_e": 0.97}, "neighbours_ang": "2 P at 2.529, 1 P at 2.540, 1 P at 2.603", "move_off_the_site_ang": 0.03, "bader_charge_e": 1.86, "gap_on_a_mesh_that_misses_the_band_edges_eV": 0.69}}, {"height_ang": -5.27, "segregation_energy_eV": {"r2SCAN": -0.045}, "r2SCAN": {"without_the_guest": {"neighbours_ang": "1 P at 2.545, 1 P at 2.551, 2 P at 2.558", "bader_charge_e": 0.97}, "neighbours_ang": "1 P at 2.516, 3 P at 2.542", "move_off_the_site_ang": 0.05, "bader_charge_e": 1.87, "gap_on_a_mesh_that_misses_the_band_edges_eV": 0.9}}, {"height_ang": -7.27, "role": "the reference", "stands_at_eV": 0.0, "r2SCAN": {"without_the_guest": {"neighbours_ang": "3 P at 2.559, 1 P at 2.564", "bader_charge_e": 0.97}, "neighbours_ang": "1 P at 2.533, 2 P at 2.539, 1 P at 2.547", "move_off_the_site_ang": 0.01, "bader_charge_e": 1.88, "gap_on_a_mesh_that_misses_the_band_edges_eV": 0.94}}], "clean_fault_r2SCAN": {"energy_mJ_per_m2": 469, "expansion_along_the_normal_ang": 0.007, "volume_for_each_site_ang3": 25.77}, "perfect_crystal_r2SCAN": {"space_group": "F-43m (216)", "unstrained_cell_to_which_the_indices_refer": {"a_ang": 5.907, "b_ang": 5.907, "c_ang": 5.907, "alpha": 90.0, "beta": 90.0, "gamma": 90.0}, "bulk_modulus_at_fixed_shape_and_sites_GPa": 68, "unstrained_gap_eV": 1.03}, "structures_r2SCAN": {"about": "The atoms are those nearest the guest, in Å from it, with z along the fault's normal.", "cell_ang": [[0.0, 11.814, 0.0], [-12.53, 0.0, 0.0], [0.0, 0.0, 33.429]], "at_a_height_of_-1.02_ang": ["Zr 0.000 0.000 0.000", "P 0.000 -1.610 -1.901", "P 2.173 1.324 0.262", "P -2.172 1.324 0.262", "In 0.001 -2.045 2.131", "P -2.083 2.260 2.266", "P 2.084 2.260 2.266", "In 0.000 -0.085 -4.030", "In 2.106 2.888 -1.889", "In -2.105 2.889 -1.889", "In 2.145 -3.082 -1.820", "In -2.144 -3.082 -1.820", "In -4.236 -0.299 0.246", "In 4.238 -0.299 0.247", "In 0.000 3.819 2.275", "P 0.000 -0.798 4.385", "P 2.099 1.362 -3.943", "P -2.099 1.362 -3.943"], "at_the_reference": ["Zr 0.000 0.000 0.000", "P 0.000 -1.472 -2.062", "P -2.075 1.462 -0.071", "P 2.075 1.462 -0.071", "P 0.000 -1.450 2.094", "In -2.109 -2.960 2.012", "In 2.109 -2.960 2.012", "In -2.086 2.963 2.042", "In 2.086 2.963 2.042", "In 0.000 0.019 -4.186", "In 4.203 -0.024 0.013", "In -4.203 -0.024 0.013", "In -2.089 2.970 -2.188", "In 2.089 2.970 -2.188", "In -2.117 -2.972 -2.161", "In 2.117 -2.972 -2.162", "In 0.000 0.035 4.247"]}, "notes_on_the_results": {"doubts": ["The two farthest sites differ by 0.045 eV, or 5% of the largest energy near the fault, so the reference is that uncertain."]}, "run_times": ["r²SCAN relaxation of the perfect crystal, in the DFT code (2 atoms): 7 s on 8 vCPUs (AMD EPYC).", "a search of a boundary's structures on the learned potential PET-MAD (32 atoms): 33 s on 16 vCPUs (Intel Xeon).", "r²SCAN relaxation of a fault, with single points of it and of the perfect crystal, in the DFT code (32 atoms): 157 s on 16 vCPUs (AMD EPYC).", "a search of a guest's sites and forms on the learned potential PET-MAD (192 atoms): 93 s on 16 vCPUs (AMD EPYC).", "r²SCAN runs of the wide cell without a guest, in the DFT code, 2 runs (192 atoms): 15 to 101 s each on 16 vCPUs (AMD EPYC).", "r²SCAN relaxation and single point of a guest at one site, in the DFT code, 4 runs (192 atoms): 536 to 1,457 s each on 16 vCPUs (AMD EPYC, Intel Xeon).", "HSE06 single points on r²SCAN's structures, in the DFT code (192 atoms): 2,239 s on 32 vCPUs (AMD EPYC 9755).", "PBEsol search for the perfect crystal's volume, in the DFT code (2 atoms): 4 s on 8 vCPUs (AMD EPYC).", "PBEsol single points on r²SCAN's structures, in the DFT code, 3 runs (192 atoms): 399 to 467 s each on 16 vCPUs (AMD EPYC 9755)."]}